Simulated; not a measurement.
{"formula": "Ba3CaPdO6", "space_group": "R-3c", "property": "effective masses", "method": {"name": "r²SCAN without spin–orbit coupling or phonons, as the bare bands' conductivity masses, averaged over each edge's carriers at 300 K", "program": "The DFT code and BoltzTraP2 26.3.1"}, "notes": ["A carrier's mass is the harmonic mean over directions.", "The distance to the next band is the least at one k-point, among the states within 0.1 eV of the edge.", "The remaining notes are on the crystal's structure and ground state.", "In our tests on compounds of Rh, Ir, Pd, Pt or Au with oxygen or a halogen, the gap in r²SCAN was typically 30 to 50% narrower than HSE06's, which may itself be too wide."], "caution": "Some of these results are doubtful; see the notes after them.", "values": {"electron_mass_mₑ": 5.5, "electron_masses_by_direction_mₑ": {"in the ab plane": 6.1, "along c": 4.5}, "electron_density_of_states_mass_mₑ": 8.6, "effective_density_of_conduction_states_at_300_K_per_cm3": 6.3e+20, "conduction_bottom_at": "Γ", "distance_to_the_next_conduction_band_eV": 0.0, "hole_mass_mₑ": 2.5, "hole_masses_by_direction_mₑ": {"in the ab plane": 3.0, "along c": 1.8}, "hole_density_of_states_mass_mₑ": 2.4, "effective_density_of_valence_states_at_300_K_per_cm3": 9.4e+19, "valence_top_at": "Γ", "distance_to_the_next_valence_band_eV": 0.14}, "structure": {"cell": {"a": 10.237, "c": 11.727}, "sites": [["Ba", "18e", 0.3635, 0, 0.25], ["Ca", "6a", 0, 0, 0.25], ["Pd", "6b", 0, 0, 0], ["O", "36f", 0.0181, 0.1684, 0.3935]], "relaxed_in": "r²SCAN", "starting_structure": "a guess, made by putting other elements into another crystal's structure, and relaxing or resizing it with learned potentials"}, "ground_state": {"method": "r²SCAN", "program": "dft", "energy_above_hull_meV_per_atom": 0, "magnetic_order": "none"}, "notes_on_the_results": {"notes": ["Two bands meet at the conduction bottom."], "on_the_method": {"known_error": "We have no test on bands as narrow as its electrons', whose masses depend strongly on the functional, and whose real carriers often hop as small polarons."}}, "run_times": {"this_property": ["r²SCAN single point with band energies, 4 runs (22 atoms, 32 k-points): from 9 s (bands at 26 k-points) to 40 s (bands at 320 k-points) on 16 vCPUs (AMD EPYC), summing to 89 s.", "r²SCAN single point with band energies (22 atoms, 32 k-points, bands at 8 k-points): 15 s on 4 vCPUs (AMD EPYC).", "BoltzTraP2, band interpolation and Boltzmann transport (22 atoms, 10 bands, 160 irreducible k-points): 5 s on 4 vCPUs (AMD EPYC).", "Together these used 25 vCPU-minutes."]}}